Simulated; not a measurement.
{"series": "The ideal strength of D0₂₂ crystals in uniaxial strain normal to (0 0 1)", "what_changes": "the crystal", "about": "These values are gathered from the members' own records, and the series may have further members that aren't given here. A pair of members is compared in the methods that have both. The methods disagree on it if two put it in opposite orders, each by more than any stated margin, and it's otherwise too close to tell if one is within that margin. Signs are counted likewise. A percentage is null where the mean size is within the margin. Agreement between methods doesn't show that they're right.", "quantities": [{"quantity": "the peak stress, in GPa", "methods_and_checks": ["The ideal strength is the first peak of the true stress against the engineering strain, along a path that keeps the cell's periodicity and the symmetry that the load leaves. It is an upper bound for a crystal with no defects, and real ones usually fail far below it. Each functional followed its own path in VASP 6.6.1 (a patched build). Values of this sort haven't been checked against measurements."], "members": [{"member": "D0₂₂ NbAl3", "note": "In r²SCAN the path becomes unstable at about 16.6% strain and 29.4 GPa, which is 91% of its highest stress, by a soft phonon at q = (0.5, 0.5, 0). Beyond that the crystal would leave this path. It may fail there, or turn into a less symmetric form that carries more, which wasn't followed.", "r2SCAN": 32.1, "PBEsol": 31.0, "RPBE": 27.8}, {"member": "D0₂₂ TaAl3", "note": "In r²SCAN the path becomes unstable at about 15.6% strain and 29.2 GPa, which is 90% of its highest stress, by a soft phonon at q = (0.5, 0.5, 0). Beyond that the crystal would leave this path. It may fail there, or turn into a less symmetric form that carries more, which wasn't followed.", "r2SCAN": 32.6, "PBEsol": 31.0, "RPBE": 27.7}], "agreement": {"margin": 0.2, "all methods": {"on_each_member's_sign": {"agree": 2, "disagree": 0}, "on_each_pair's_order": {"agree": 0, "disagree": 0, "too_close_to_tell": 1}}, "PBEsol against r2SCAN": {"on_each_member's_sign": {"agree": 2, "disagree": 0}, "on_each_pair's_order": {"agree": 0, "disagree": 0, "too_close_to_tell": 1}, "mean_difference": -1.35, "mean_absolute_difference_as_percent_of_the_mean_size": 4.2, "mean_absolute_difference_in_changes_between_members_as_percent_of_their_mean_size": 100.0}, "RPBE against r2SCAN": {"on_each_member's_sign": {"agree": 2, "disagree": 0}, "on_each_pair's_order": {"agree": 0, "disagree": 0, "too_close_to_tell": 1}, "mean_difference": -4.6, "mean_absolute_difference_as_percent_of_the_mean_size": 14.2, "mean_absolute_difference_in_changes_between_members_as_percent_of_their_mean_size": 120.0}}}, {"quantity": "the strain at the peak, in per cent", "methods_and_checks": ["The ideal strength is the first peak of the true stress against the engineering strain, along a path that keeps the cell's periodicity and the symmetry that the load leaves. It is an upper bound for a crystal with no defects, and real ones usually fail far below it. Each functional followed its own path in VASP 6.6.1 (a patched build). Values of this sort haven't been checked against measurements."], "members": [{"member": "D0₂₂ NbAl3", "note": "In r²SCAN the path becomes unstable at about 16.6% strain and 29.4 GPa, which is 91% of its highest stress, by a soft phonon at q = (0.5, 0.5, 0). Beyond that the crystal would leave this path. It may fail there, or turn into a less symmetric form that carries more, which wasn't followed.", "r2SCAN": 24.0, "PBEsol": 24.0, "RPBE": 24.0}, {"member": "D0₂₂ TaAl3", "note": "In r²SCAN the path becomes unstable at about 15.6% strain and 29.2 GPa, which is 90% of its highest stress, by a soft phonon at q = (0.5, 0.5, 0). Beyond that the crystal would leave this path. It may fail there, or turn into a less symmetric form that carries more, which wasn't followed.", "r2SCAN": 24.0, "PBEsol": 24.0, "RPBE": 24.0}], "agreement": {"margin": 2.0, "all methods": {"on_each_member's_sign": {"agree": 2, "disagree": 0}, "on_each_pair's_order": {"agree": 0, "disagree": 0, "too_close_to_tell": 1}}, "PBEsol against r2SCAN": {"on_each_member's_sign": {"agree": 2, "disagree": 0}, "on_each_pair's_order": {"agree": 0, "disagree": 0, "too_close_to_tell": 1}, "mean_difference": 0.0, "mean_absolute_difference_as_percent_of_the_mean_size": 0.0, "mean_absolute_difference_in_changes_between_members_as_percent_of_their_mean_size": null}, "RPBE against r2SCAN": {"on_each_member's_sign": {"agree": 2, "disagree": 0}, "on_each_pair's_order": {"agree": 0, "disagree": 0, "too_close_to_tell": 1}, "mean_difference": 0.0, "mean_absolute_difference_as_percent_of_the_mean_size": 0.0, "mean_absolute_difference_in_changes_between_members_as_percent_of_their_mean_size": null}}}]}